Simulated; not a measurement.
{"film": "amorphous Ga₂O₃", "defect": "one added O", "series": "Added O atoms in amorphous Ga₂O₃, from site to site", "method": "Plane-wave PAW DFT in our DFT code, at the one k-point (¼, ¼, ¼) and at the film's own fixed lattice. r²SCAN found the structures, with the middle of a smooth cutoff at 330 eV in the searches and then at 540 eV. HSE06, DD-PBE0 and HISS are single points at those structures, at 510 eV. DD-PBE0 has 1/ε∞ = 0.307 of exact exchange, by the film's calculated ε∞, and HISS is a double range-separated hybrid. An even number of electrons was relaxed without spin, and then tested for a lower magnetic state in r²SCAN, but in the hybrids only at a peroxide's saddles with a narrow gap. \"HSE06, relaxed\" is no single point, but has each structure converged again in HSE06. At each charge DFT relaxed starting structures about the site. Where a first round of those gave a form of the wanted sort, with an even number of electrons, a learned potential proposed more. The lowest form of that sort was taken, which needn't be the lowest in the cell. Where hops were searched, it then settled, step by step, into any lower minimum that it reaches with its charge kept, either over less than 0.2 eV or, if that minimum is no hop away, by a way no higher than its lowest hop. The film wasn't annealed about it. At −2 the added O is an oxide ion like the rest, and is taken to be the one that is left over when all O are matched to the perfect film's sites by the least movement. At 0 two O are bonded, as a peroxide. The first starts lay within about 3.5 Å of the chosen O, and were followed wherever they relaxed to. The charge −1, which has one hole within 4.2 Å of the added O, was searched from their forms. A single hole counts as trapped if two atoms have at least 0.45 of its spin in r²SCAN, by Hirshfeld's moments. r²SCAN tends to spread a hole, and to distort the film too little about it. It may find none where a hybrid would, and the hybrids' single points may bind one too weakly. That, or a missed form, would make the correlation energy U too low. So a hole was also relaxed in HSE06 directly, with the metals pushed back from one O near the defect, and the spin set there. It began from r²SCAN's lowest minimum, or from the form with no hole, and r²SCAN's starts may include its result. In \"HSE06, relaxed\", levels and comparisons between sites take the lower of the two forms, unless that hole went over 4.2 Å away. Where it's over 0.1 eV the lower, those comparisons leave out the other methods' values that involve this charge, as a film's means always do. They leave out those values in every method where HSE06's hole didn't stay at the defect, and r²SCAN's lies over 0.2 eV above one that spread or went elsewhere. A hop moves the defect by over 1.5 Å, or changes which anions are bonded to each other. It keeps its charge all the way, and in r²SCAN has a barrier back of at least 0.15 eV. Ways on which the charge leaves for a band weren't aimed at, and don't count. An oxide ion often moves by pushing on the next, so any O within 3 Å of it may make that move. But where the spare's own place moves no more than 1.5 Å, it's called a rearrangement, and isn't ranked among the ion's hops. A peroxide's paths were searched without spin, so a lower one on which its two holes part would be missed. A hop's barrier is r²SCAN's highest saddle over the start, with no zero-point energy or correction for images. Where it has several, those within 0.1 eV of that one were tested too, and some lower ones, as where its prefactor is large. So was every saddle at which a peroxide's bond is over 1.6 Å long, or shared with a third O, as the hybrids raise those. Its rate adds the waiting time over any of them that lengthens the wait by a quarter or more in some method. An untested one may still be the slowest. A rate is along that one way, and counts no time in any minimum but the start. A hop's end may fall further. A single hop may be undone, so these aren't the activation energies of diffusion. Climbing-image nudged elastic bands (NEBs) ran towards the likeliest neighbouring minima. A saddle was sought at each hump, and any that converged was relaxed down both sides, until saddles, or NEBs with no hump, joined the two ends, or a few rounds had run. The lowest hops found are given, with each sort of end in turn. Rates are from harmonic transition-state theory with quantum modes and no thermal expansion, times Skodje and Truhlar's tunnelling factor for a parabolic barrier. A prefactor is one saddle's rate divided by exp(−barrier/kT), so it includes the zero-point energy, which the barrier leaves out. Every method's rate has r²SCAN's prefactor, in which any other mode within 15 cm⁻¹ of zero counts as 15. The modes are the whole cell's, at the lower cutoff. Structures and charges are r²SCAN's. A way that was still unjoined after a few rounds of NEBs was dropped, unless those put it under every joined hop, in which case more were run. In, Ga and Zn count as bonded to O, F or N within 2.65, 2.35 and 2.5 Å, and to Cl within 0.35 more. Two anions are bonded within 2.1 Å, or 2.3 with Cl. A metal's count of O leaves out an added O₂. Its bond to O is broken or made if it passes that length by 0.15 Å on both sides.", "film's_making": "The film is modelled by 8 cubic, periodic and stoichiometric cells of 180 atoms, with no surface and no hydrogen of their own. A learned potential cooled each from a melt, at 10 K/ps from 1,900 to 700 K, at no pressure. r²SCAN relaxed the cells to zero pressure, though a cube keeps a shear stress of about 1 GPa, and aged them: it put a vacancy (neutral, and +2) or a proton at each O, or a hydride beside each metal atom, relaxed, undid that and relaxed again, and kept any form that was over 0.04 eV lower with no O–O or metal–metal bond. A wider search can still find lower ones. A sputtered or ALD film isn't made so, and its structure may differ.", "known_errors": "At 14 sites of seven such defects in two compositions, r²SCAN's search was repeated with about twice the starts and paths. Two, of F and Cl in an O's place, found lower starts and hadn't ended. Of the others' 14 lowest barriers, eight stayed within 0.05 eV, and six fell, by 3 to 23%, so a lower hop is often missed. Converged again in cells four times as large, in r²SCAN at the lower cutoff, 13 barriers moved by 0.06 eV (root mean square; 4% of their mean), and one of them by about 20%. Another, which moves 26 atoms, didn't converge there. At the same structures, 94 r²SCAN barriers, none of them O₂'s, differed in VASP by 0.05 eV (root mean square; 4% of their mean), and the oxide ion's by 9%. Against the RPA at the same structures, 131 barriers of F, Cl, N₂ and the oxide ion differed by 8% in r²SCAN, 4% in HSE06, 5% in DD-PBE0 and 14% in HISS (root mean squares, over their mean of 1.3 eV). But 31 of a peroxide were on average 5% under the RPA's in r²SCAN, and 28% over it in HSE06, 33% in DD-PBE0 and 55% in HISS. These defects' prefactors weren't tested, and nor was the harmonic approximation.", "lab_check": "We know of no measured barrier or rate that is surely this defect's, so these values are unchecked.", "cell": {"atoms": "Ga72 O108", "side_Å": 12.91, "film's_density_g/cm³": 5.26}, "site": "cell 6, site 112, an O that was chosen at random, apart from its cell's others", "charges": [{"charge": "−2", "start": {"it_is": "an oxide ion", "its_anions": [{"atom": "O", "its_metals_(and_how_many_O_each_has)": "Ga at 1.98 Å (5 O), Ga at 2.02 Å (6 O), Ga at 2.04 Å (5 O), Ga at 2.09 Å (5 O)", "Bader_charge_e": -1.35}]}, "other_charges'_lowest_forms,_with_electrons_at_the_conduction_edge": {"0": {"away_Å": 3.8, "over_this_start,_with_that_move_but_no_barrier_eV": {"r²SCAN": 2.35, "HSE06": 2.85, "DD-PBE0": 3.98, "HISS": 3.82, "HSE06, relaxed": 2.94}}, "−1": {"away_Å": 0.0, "over_this_start,_with_that_move_but_no_barrier_eV": {"r²SCAN": 1.43, "HSE06": 1.75, "DD-PBE0": 2.25, "HISS": 2.1, "HSE06, relaxed": 1.78}}}, "search": "22 relaxations at neighbouring places, 19 NEBs and 17 saddles, some of which may be the same", "hops": [{"hop": "the spare oxide ion moves on", "the_spare's_place_moves,_whichever_O_takes_it,_by_Å": 6.62, "saddles_on_the_way": 2, "film's_change": {"furthest_move": "O by 1.77 Å", "move_over_0.5_Å": "4 O and 1 Ga", "bonds_broken": "6 Ga–O", "bonds_made": "4 Ga–O"}, "saddle": {"its_unstable_mode_moves_most": "O", "moving_O's_metals": "Ga at 1.78 Å (4 O), Ga at 1.84 Å (5 O)", "imaginary_wavenumber_cm⁻¹": 75}, "end": {"it_is": "an oxide ion", "its_anions": [{"atom": "O", "its_metals_(and_how_many_O_each_has)": "Ga at 1.84 Å (4 O), Ga at 1.91 Å (4 O), Ga at 2.06 Å (6 O)", "Bader_charge_e": -1.3}]}, "end_over_the_start_eV": {"r²SCAN": 0.13, "HSE06": 0.06, "DD-PBE0": 0.02, "HISS": -0.09, "HSE06, relaxed": 0.09}, "barrier_eV": {"r²SCAN": 0.48, "HSE06": 0.46, "DD-PBE0": 0.47, "HSE06, relaxed": 0.51}, "barrier's_range_across_methods": {"eV": 0.08, "percent_of_their_mean": 16}, "zero-point_change_eV": 0.0, "other_saddles_that_slow_it": [{"over_r²SCAN's_highest_eV": {"r²SCAN": -0.01, "HSE06": 0.01, "DD-PBE0": 0.03, "HISS": 0.1}, "imaginary_wavenumber_cm⁻¹": 95, "zero-point_change_eV": -0.01, "prefactor_THz": {"100 °C": 2.7, "250 °C": 2.6, "400 °C": 2.5}}], "rates": {"100 °C": {"prefactor_THz": 4.6, "log10_of_the_rate_per_second": {"r²SCAN": 5.8, "HSE06": 5.9, "DD-PBE0": 5.5, "HISS": 5.2, "HSE06, relaxed": 5.3}, "range_in_decades": 0.6}, "250 °C": {"prefactor_THz": 4.8, "log10_of_the_rate_per_second": {"r²SCAN": 7.7, "HSE06": 7.7, "DD-PBE0": 7.5, "HISS": 7.2, "HSE06, relaxed": 7.3}, "range_in_decades": 0.4}, "400 °C": {"prefactor_THz": 4.9, "log10_of_the_rate_per_second": {"r²SCAN": 8.7, "HSE06": 8.7, "DD-PBE0": 8.5, "HISS": 8.4, "HSE06, relaxed": 8.4}, "range_in_decades": 0.3}}, "notes": ["Its rates count the other saddle given too, while the barrier and the prefactor beside them are those of r²SCAN's highest alone. A height over it is from single points at both saddles, as the search left them, with spin tested only at a narrow gap. Relaxed HSE06 takes HSE06's."]}, {"hop": "the spare oxide ion moves on", "the_spare's_place_moves,_whichever_O_takes_it,_by_Å": 5.62, "saddles_on_the_way": 3, "film's_change": {"furthest_move": "O by 2.18 Å", "move_over_0.5_Å": "9 O and 3 Ga", "bonds_broken": "6 Ga–O", "bonds_made": "7 Ga–O"}, "saddle": {"its_unstable_mode_moves_most": "O", "moving_O's_metals": "Ga at 1.84 Å (5 O), Ga at 1.86 Å (5 O)", "atoms_within_3.5_Å_of_the_moving_O_xyz": "O 0.00 0.00 0.00; Ga 0.76 0.40 1.62; Ga -0.72 1.49 -0.84; Ga -0.05 -2.49 0.51; O 0.96 -1.70 1.82; O -1.95 0.33 -1.86; O 0.99 2.43 -0.77; O -1.85 -2.18 0.30; Ga -2.68 -0.95 -0.78; O -1.53 2.59 0.50; O 2.69 0.20 1.45; O -2.96 0.30 0.71; O -0.67 0.12 2.99; Ga 2.52 1.37 -1.12; O 0.76 -2.87 -1.07; O 0.98 2.19 2.07; Ga -2.39 -0.21 2.37; O 0.64 -1.29 -3.19", "imaginary_wavenumber_cm⁻¹": 65}, "end": {"it_is": "an oxide ion", "its_anions": [{"atom": "O", "its_metals_(and_how_many_O_each_has)": "Ga at 1.91 Å (5 O), Ga at 1.94 Å (5 O), Ga at 1.97 Å (5 O)", "Bader_charge_e": -1.32}]}, "end_over_the_start_eV": {"r²SCAN": 0.28, "HSE06": 0.28, "DD-PBE0": 0.34, "HISS": 0.4, "HSE06, relaxed": 0.32}, "barrier_eV": {"r²SCAN": 0.96, "HSE06": 0.97, "DD-PBE0": 1.01, "HISS": 1.05, "HSE06, relaxed": 1.0}, "barrier's_range_across_methods": {"eV": 0.09, "percent_of_their_mean": 9}, "zero-point_change_eV": -0.02, "other_saddles_that_slow_it": [{"over_r²SCAN's_highest_eV": {"r²SCAN": -0.17, "HSE06": -0.17, "DD-PBE0": -0.19, "HISS": -0.2}, "imaginary_wavenumber_cm⁻¹": 70, "zero-point_change_eV": -0.02, "prefactor_THz": {"100 °C": 16.0, "250 °C": 16.0, "400 °C": 16.0}}], "rates": {"100 °C": {"prefactor_THz": 75.0, "log10_of_the_rate_per_second": {"r²SCAN": 0.8, "HSE06": 0.8, "DD-PBE0": 0.2, "HISS": -0.3, "HSE06, relaxed": 0.3}, "range_in_decades": 1.2}, "250 °C": {"prefactor_THz": 75.0, "log10_of_the_rate_per_second": {"r²SCAN": 4.5, "HSE06": 4.5, "DD-PBE0": 4.1, "HISS": 3.7, "HSE06, relaxed": 4.2}, "range_in_decades": 0.8}, "400 °C": {"prefactor_THz": 76.0, "log10_of_the_rate_per_second": {"r²SCAN": 6.6, "HSE06": 6.5, "DD-PBE0": 6.2, "HISS": 5.9, "HSE06, relaxed": 6.3}, "range_in_decades": 0.6}}, "notes": ["Its rates count the other saddle given too, while the barrier and the prefactor beside them are those of r²SCAN's highest alone. A height over it is from single points at both saddles, as the search left them, with spin tested only at a narrow gap. Relaxed HSE06 takes HSE06's.", "Much of the cell rearranges on the way, so its barrier and prefactor may depend strongly on the cell's size."]}], "barriers_of_the_other_hops_that_were_found,_in_r²SCAN_at_the_lower_cutoff_eV": [1.17, 1.23, 1.26, 1.35, 1.5, 1.68]}, {"charge": "0", "start": {"it_is": "a peroxide ion", "bonds": ["O–O at 1.483 Å"], "its_anions": [{"atom": "O", "its_metals_(and_how_many_O_each_has)": "Ga at 2.07 Å (5 O), Ga at 2.08 Å (5 O)", "Bader_charge_e": -0.66}, {"atom": "O", "its_metals_(and_how_many_O_each_has)": "Ga at 1.92 Å (5 O), Ga at 1.96 Å (5 O)", "Bader_charge_e": -0.75}]}, "other_charges'_lowest_forms,_with_electrons_at_the_conduction_edge": {"−1": {"away_Å": 3.8, "over_this_start,_with_that_move_but_no_barrier_eV": {"r²SCAN": -0.92, "HSE06": -1.1, "DD-PBE0": -1.73, "HISS": -1.72, "HSE06, relaxed": -1.16}}, "−2": {"away_Å": 3.8, "over_this_start,_with_that_move_but_no_barrier_eV": {"r²SCAN": -2.35, "HSE06": -2.85, "DD-PBE0": -3.98, "HISS": -3.82, "HSE06, relaxed": -2.94}}}, "search": "36 relaxations at neighbouring places, 14 NEBs and 18 saddles, some of which may be the same", "hops": [{"hop": "the O–O bond passes to another pair of O", "saddles_on_the_way": 1, "film's_change": {"furthest_move": "O by 1.38 Å", "move_over_0.5_Å": "2 O and 3 Ga", "bonds_broken": "6 Ga–O", "bonds_made": "4 Ga–O"}, "saddle": {"its_unstable_mode_moves_most": "O", "bonds": ["O–O at 1.972 Å", "O–O at 1.895 Å"], "its_anions": [{"atom": "O", "its_metals_(and_how_many_O_each_has)": "Ga at 1.82 Å (4 O), Ga at 1.91 Å (5 O)", "Bader_charge_e": -1.06}, {"atom": "O", "its_metals_(and_how_many_O_each_has)": "Ga at 1.91 Å (5 O), Ga at 2.19 Å (5 O)", "Bader_charge_e": -0.69}, {"atom": "O", "its_metals_(and_how_many_O_each_has)": "Ga at 1.89 Å (5 O), Ga at 1.90 Å (5 O), Ga at 2.18 Å (5 O)", "Bader_charge_e": -1.02}], "moving_O's_metals": "Ga at 1.91 Å (5 O), Ga at 2.19 Å (5 O)", "atoms_within_3.5_Å_of_the_moving_O_xyz": "O 0.00 0.00 0.00; O -1.02 0.63 1.47; Ga -0.75 -1.47 0.95; O 1.59 -0.16 -1.16; Ga -1.14 1.21 -1.43; O -0.15 2.41 -0.38; Ga 0.24 2.05 1.59; Ga 2.61 0.38 0.25; O -0.52 -0.04 -2.63; O 1.93 1.21 1.70; O 0.33 -1.55 2.45; O -2.59 -1.27 0.99; O -0.46 -3.03 0.04; O -2.94 0.95 -0.70; Ga -2.89 0.80 1.20; Ga 1.39 0.22 -3.01; O 3.03 -1.36 0.97", "imaginary_wavenumber_cm⁻¹": 285}, "end": {"it_is": "a peroxide ion", "bonds": ["O–O at 1.507 Å"], "its_anions": [{"atom": "O", "its_metals_(and_how_many_O_each_has)": "Ga at 1.93 Å (5 O), Ga at 2.00 Å (5 O)", "Bader_charge_e": -0.75}, {"atom": "O", "its_metals_(and_how_many_O_each_has)": "Ga at 1.98 Å (5 O), Ga at 2.11 Å (5 O)", "Bader_charge_e": -0.72}]}, "end_over_the_start_eV": {"r²SCAN": 0.49, "HSE06": 0.45, "DD-PBE0": 0.4, "HISS": 0.25, "HSE06, relaxed": 0.43}, "barrier_eV": {"r²SCAN": 1.0, "HSE06": 1.34, "DD-PBE0": 1.42, "HSE06, relaxed": 1.34}, "barrier's_range_across_methods": {"eV": 0.46, "percent_of_their_mean": 35}, "zero-point_change_eV": 0.02, "rates": {"100 °C": {"prefactor_THz": 2.2, "log10_of_the_rate_per_second": {"r²SCAN": -1.2, "HSE06": -5.8, "DD-PBE0": -6.8, "HISS": -7.4, "HSE06, relaxed": -5.8}, "range_in_decades": 6.2}, "250 °C": {"prefactor_THz": 2.7, "log10_of_the_rate_per_second": {"r²SCAN": 2.8, "HSE06": -0.5, "DD-PBE0": -1.3, "HISS": -1.6, "HSE06, relaxed": -0.5}, "range_in_decades": 4.4}, "400 °C": {"prefactor_THz": 2.9, "log10_of_the_rate_per_second": {"r²SCAN": 5.0, "HSE06": 2.4, "DD-PBE0": 1.8, "HISS": 1.5, "HSE06, relaxed": 2.4}, "range_in_decades": 3.4}}}], "barriers_of_the_other_hops_that_were_found,_in_r²SCAN_at_the_lower_cutoff_eV": [1.45, 1.51, 1.73, 2.25], "notes": ["In r²SCAN, HSE06, DD-PBE0, HISS and relaxed HSE06, another charge's lowest form lies under the top of every hop that was found, so it may sooner change its charge in a film that has free electrons. Doing so in place may take more."]}], "note_on_the_runs": "A run of rough relaxations has up to four, with the time of all and the steps of the longest.", "run_times": ["rough r²SCAN relaxations of a search, in our DFT code, 15 runs (181 atoms): 325 to 2,369 s each on 4 vCPUs (AMD EPYC, Intel Xeon).", "rough r²SCAN bands, with their saddles and descents, in our DFT code, 33 runs (181 atoms): 188 to 11,825 s each on 4 vCPUs (AMD EPYC, Intel Xeon).", "r²SCAN saddle search and single point, in our DFT code, 3 runs (181 atoms): 503 to 793 s each on 8 vCPUs (Intel Xeon).", "single points in HSE06, DD-PBE0, HISS, with the search for lower states, in our DFT code, 2 runs (181 atoms): 694 to 715 s each on 16 vCPUs (AMD EPYC).", "HSE06 saddle search and single point, in our DFT code, 2 runs (181 atoms): 542 to 877 s each on 16 vCPUs (AMD EPYC).", "r²SCAN relaxation and single point, in our DFT code, 3 runs (181 atoms): 170 to 244 s each on 8 vCPUs (AMD EPYC, Intel Xeon).", "HSE06 relaxation and single point, in our DFT code, 3 runs (181 atoms): 19 to 24 s each on one H100.", "the whole cell's rough r²SCAN force constants, by finite differences, in our DFT code, 3 runs (181 atoms): 13,236 to 14,264 s each on 4 vCPUs (AMD EPYC).", "single points in HSE06, DD-PBE0, HISS, with the search for lower states, in our DFT code, 4 runs (181 atoms): 35 to 43 s each on one H100.", "the whole cell's rough r²SCAN force constants, by finite differences, in our DFT code, 4 runs (181 atoms): 180 to 197 s each on one H100.", "HSE06 saddle search and single point, in our DFT code (181 atoms): 36 s on one H100.", "single points in r²SCAN, HSE06, DD-PBE0, HISS, with the search for lower states, in our DFT code, 4 runs (181 atoms): 37 to 47 s each on one H100."]}